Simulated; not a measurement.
{"formula": "BaAu2Te2", "space_group": "I4_1/amd", "property": "effective masses", "method": {"name": "r²SCAN+rVV10 without spin–orbit coupling or phonons, as the bare bands' conductivity masses, averaged over each edge's carriers at 300 K", "program": "The DFT code and BoltzTraP2 26.3.1", "known_error": "In our tests against HSE06 with spin–orbit coupling, r²SCAN's mean masses were 8% off for the electrons of 12 semiconductors and 13% off for the holes of nine, which were mostly too light."}, "notes": ["A carrier's mass is the harmonic mean over directions.", "The distance to the next band is the least at one k-point, among the states within 0.1 eV of the edge.", "Spin–orbit coupling on its heavy atoms can change the masses markedly.", "Spin–orbit coupling splits a degenerate valence top, and can make the holes' density-of-states mass lighter.", "Coordinates of k are in the reciprocal axes of the conventional cell.", "The remaining notes are on the crystal's structure and ground state.", "The gap in r²SCAN+rVV10 is typically 20 to 30% too narrow, by our tests."], "caution": "The crystal's structure or ground state is in some doubt; see the notes after the results.", "structure": {"origin_choice": 2, "cell": {"a": 6.929, "c": 14.36}, "sites": [["Ba", "4a", 0, 0.75, 0.125], ["Au", "8d", 0, 0, 0.5], ["Te", "8e", 0, 0.25, 0.1164]], "relaxed_in": "r²SCAN+rVV10", "starting_structure": "a guess, made by putting other elements into another crystal's structure, and relaxing or resizing it with learned potentials"}, "values": {"electron_mass_mₑ": 0.32, "electron_masses_by_direction_mₑ": {"in the ab plane": 0.43, "along c": 0.21}, "electron_density_of_states_mass_mₑ": 0.63, "effective_density_of_conduction_states_at_300_K_per_cm3": 1.2e+19, "conduction_bottom_at": "zone-boundary point k = (0, 0, 1)", "distance_to_the_next_conduction_band_eV": 0.0, "hole_mass_mₑ": 0.52, "hole_masses_by_direction_mₑ": {"in the ab plane": 0.47, "along c": 0.65}, "hole_density_of_states_mass_mₑ": 0.88, "effective_density_of_valence_states_at_300_K_per_cm3": 2.1e+19, "valence_top_at": "zone-boundary point k = (0, 0, 1)", "distance_to_the_next_valence_band_eV": 0.0}, "ground_state": {"method": "r²SCAN+rVV10", "program": "dft", "energy_above_hull_meV_per_atom": 101, "magnetic_order": "none"}, "notes_on_the_results": {"notes": ["Two bands meet at the conduction bottom.", "Two bands meet at the valence top.", "The remaining notes are on the crystal's structure and ground state.", "Another structure of this formula, one built by analogy with a form of BaAg₂Te₂, in space group Pnma, lies 49 meV per atom below the crystal."]}, "run_times": {"this_property": ["r²SCAN+rVV10 single point with band energies (10 atoms, 32 k-points, bands at 20 k-points): 13 s on 4 vCPUs (AMD EPYC).", "r²SCAN+rVV10 single point with band energies, 5 runs (10 atoms, 32 k-points): from 11 s (bands at 84 k-points) to 20 s (bands at 320 k-points) on 16 vCPUs (AMD EPYC), summing to 87 s.", "BoltzTraP2, band interpolation and Boltzmann transport (10 atoms, 4 bands, 368 irreducible k-points): 9 s on 4 vCPUs (Intel Xeon).", "Together these used 25 vCPU-minutes."]}}